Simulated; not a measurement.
{"property": "how strain changes a point defect's energies", "host": "monoclinic ZrO2", "formula": "ZrO2", "defect": "Sr on a site of Zr paired with an interstitial F", "symbol": "Sr_Zr–F_i", "method": "Plane-wave PAW DFT, in a supercell of 144 sites with one k-point away from Γ, Gaussian smearing of 0.01 eV and no symmetry, at 0 K and without vibrations, dispersion or spin–orbit coupling. Each charge starts from its own lowest site, structure and spin, which a search of many sites, rebonded shapes and random moves had found in r²SCAN and HSE06, without strain and with an older build. HSE06 relaxed the atoms to 0.005 eV/Å without strain, and to 0.01 at each strain of the series. DD-r²SCAN and r²SCAN each moved the atoms again, without strain. Each method has its own lattice and elastic constants, and its cutoff's middle is 510 eV in HSE06, 570 eV in DD-r²SCAN and 570 eV in r²SCAN. DD-r²SCAN is a dielectric-dependent global hybrid on r²SCAN, whose 20.6% of exact exchange is the inverse of r²SCAN's optical permittivity. Each relaxed cell was searched for lower electronic states. A strained one starts from the unstrained structure and magnetic order, so another form may come lower under strain. Dipoles come from the stress less the perfect supercell's, averaged over the defect's own symmetry. Charged formation energies have Kumagai and Oba's correction, with r²SCAN's static permittivity and its slope in the strain. Their dipoles take the band edge's own slope, in place of the program's estimated offset.", "known_error": "Against measurements, and as a share of their mean size, HSE06 missed the volumes of 12 dopants in Si, Ge, GaAs and diamond by 20% on average, the pressure shifts of 16 levels in Si, Ge, GaAs and InP by 19%, and the traceless dipoles of 6 defects in Si and diamond by 26%, with every clear sign right. Most of those levels' shifts are largely the band's own. No other host was checked, and so no oxide or nitride.", "definitions": "Strain and stress are positive in tension. The conventional cell's a lies along x and its b in the plane of x and y, and tensors are listed as xx, yy, zz, yz, xz and xy. The elastic dipole is minus the formation energy's slope in the strain, with the atoms' chemical potentials fixed. The relaxation volume is that energy's slope in the pressure, where 1 Å³ is 6.24 meV/GPa. It's the crystal's change of volume at a fixed number of sites. An atom's listed neighbours are only its nearest, and may leave out bonds that are over about a tenth longer. A charged defect's values depend on where its electrons go, and have the Fermi level tied to the valence band's top unless they name the conduction band. Where a strain splits either edge, dipoles and slopes take its mean, while the series takes the highest valence state and the lowest conduction one. Under biaxial strain the crystal is a film on the named plane with a free face, and under uniaxial stress a bar along the named direction with free sides, both by linear elasticity. The values hold only for the printed form and its copies under the host's symmetry. Any form on an unlike site or along an unlike bond wasn't strained, though it can lie close in energy and have slopes of the other sign.", "notes": ["By the search it can also take the charge -1 and 0, at which it wasn't strained.", "At a biaxial strain of -2% in HSE06, the charge -3 may have changed its form, as an atom moved 0.49 Å."], "host_crystal": {"space_group": "P2_1/c", "a_b_c_Å": {"HSE06": [5.15, 5.197, 5.323], "DD-r²SCAN": [5.135, 5.199, 5.305], "r²SCAN": [5.153, 5.225, 5.33]}, "β_in_HSE06_degrees": 99.6, "volume_per_atom_Å3": {"HSE06": 11.71, "DD-r²SCAN": 11.65, "r²SCAN": 11.8}, "bulk_modulus_GPa": {"HSE06": 203, "DD-r²SCAN": 185, "r²SCAN": 176}, "elastic_constants_in_HSE06_GPa": {"C11": 344, "C12": 177, "C13": 107, "C15": 45, "C22": 393, "C23": 170, "C25": -6, "C33": 293, "C35": 1, "C44": 87, "C46": -10, "C55": 92, "C66": 130}, "band_gap_eV": {"HSE06": 5.3, "DD-r²SCAN": 6.02, "r²SCAN": 4.15}, "gap_under_pressure_meV_per_GPa": {"HSE06": -3.6, "DD-r²SCAN": 1.9, "r²SCAN": 0.8}, "dipole_to_add_per_unit_charge_for_the_conduction_band_in_HSE06_eV": [0.1, 3.7, -3.5, 0.0, -2.1, 0.0]}, "states": [{"charge": -3, "net_spin_μB": 0, "structure_in_HSE06": {"point_group_within_0.1_Å": "1", "in_words": "One Sr has 7 O at 2.31 to 2.52 Å, 1 F at 2.50 Å and 1 Zr at 3.29 Å, and lies 0.20 Å from a site of Zr, which in the perfect crystal has 7 neighbours at a mean 2.15 Å. One F lies between the sites, with 2 Zr at 2.21 to 2.25 Å, 4 O at 2.37 to 2.44 Å and 1 Sr at 2.50 Å. One O has 2 Zr at 1.97 to 2.07 Å and 1 Sr at 2.42 Å, and lies 0.93 Å from a site of O, which in the perfect crystal has 3 neighbours at a mean 2.08 Å. The host's other largest moves are O by 0.39 Å and O by 0.36 Å.", "nearest_atoms_Å": ["Sr 1.28 -0.64 0.03", "O -0.17 1.05 -0.92", "F -1.06 -0.35 0.84", "Zr -1.44 1.79 0.40", "Zr -1.02 -0.25 -2.28", "Zr -1.90 -0.33 2.93", "O 0.28 -2.62 0.70", "O -2.70 -1.89 1.65", "O 2.18 0.88 1.55", "O 0.53 -1.51 -2.06", "O 0.29 0.97 -3.28", "O -0.81 1.37 2.46", "O -3.17 0.75 1.39", "O 2.69 0.90 -1.31", "O 2.63 -1.89 1.74", "O 3.09 -1.96 -1.11"]}, "Bader_charges_and_volumes_in_HSE06": "Sr +1.59 e and 13.9 Å³; F -0.82 e and 10.2 Å³; O -1.32 e and 12.1 Å³; the perfect host's O -1.36 e and 12.7 Å³; the perfect host's Zr +2.73 e and 9.8 Å³", "elastic_dipole_eV": {"HSE06": [25.6, 20.6, 14.1, 0.6, 3.1, 3.7], "DD-r²SCAN": [27.6, 19.3, 19.4, 0.7, 3.1, 3.5], "r²SCAN": [26.5, 18.7, 18.6, 0.7, 3.1, 3.4]}, "relaxation_volume_Å3": {"HSE06": 15.0, "DD-r²SCAN": 19.1, "r²SCAN": 19.3}, "relaxation_volume_with_the_Fermi_level_at_the_conduction_band_Å3": {"HSE06": 16.7, "DD-r²SCAN": 18.1, "r²SCAN": 18.9}, "slopes_of_the_formation_energy": {"meV_per_%_of_biaxial_strain": {"(0 0 1)": {"HSE06": -315, "DD-r²SCAN": -262, "r²SCAN": -252}}, "meV_per_%_of_strain_under_uniaxial_stress": {"[1 0 0]": {"HSE06": -139, "DD-r²SCAN": -168, "r²SCAN": -159}}}}], "agreement_of_the_methods": "Each of the defect's volumes and slopes has 3 methods. Of the 4 that aren't close to zero, they agree on every sign, and their range is a median 19% of the largest size.", "series_in_HSE06": {"hydrostatic_pressure": {"volume_change_%": [-1.5, 0.0, 1.5], "pressure_GPa": [2.91, 0.0, -3.05], "band_gap_eV": [5.294, 5.296, 5.311], "charge_-3": {"change_in_formation_energy_meV": [318, 0, -265], "mean_distance_from_Sr_to_its_7_nearest_O_Å": [2.412, 2.424, 2.436], "mean_distance_from_F_to_its_2_nearest_Zr_Å": [2.227, 2.232, 2.235]}}, "biaxial_strain_on_(0 0 1)": {"strain_%": [-2.0, -1.0, 0.0, 1.0, 2.0], "stress_GPa": [-8.19, -4.09, 0.0, 3.97, 7.74], "volume_change_per_unit_strain": 1.05, "band_gap_eV": [5.553, 5.396, 5.296, 5.226, 5.17], "rise_of_the_valence_top_beyond_its_mean_slope_meV": [-42, -12, 0, -10, -36], "charge_-3": {"change_in_formation_energy_meV": [636, 333, 0, -291, -553], "mean_distance_from_Sr_to_its_7_nearest_O_Å": [2.42, 2.417, 2.424, 2.432, 2.442], "mean_distance_from_F_to_its_2_nearest_Zr_Å": [2.478, 2.256, 2.232, 2.228, 2.229]}}, "uniaxial_stress_along_[1 0 0]": {"strain_%": [-1.0, 0.0, 1.0], "stress_GPa": [-2.3, 0.0, 2.43], "volume_change_per_unit_strain": 0.47, "band_gap_eV": [5.296, 5.296, 5.285], "charge_-3": {"change_in_formation_energy_meV": [141, 0, -138], "mean_distance_from_Sr_to_its_7_nearest_O_Å": [2.422, 2.424, 2.425], "mean_distance_from_F_to_its_2_nearest_Zr_Å": [2.233, 2.232, 2.23]}}}, "run_times": ["HSE06 relaxation and search for lower states of the perfect supercell, in the DFT code (144 atoms): 37 s on one H200.", "HSE06 relaxation and search for lower states, in the DFT code, 2 runs (145 atoms): 32 to 36 s each on one H100.", "HSE06 relaxations and searches for lower states under strain of the perfect supercell, in the DFT code, 2 runs (144 atoms): 54 to 107 s each on one H100.", "HSE06 relaxations and searches for lower states under strain of the perfect supercell, in the DFT code (144 atoms): 51 s on one H200.", "HSE06 relaxations and searches for lower states under strain, in the DFT code (145 atoms): 251 s on one H100.", "DD-r²SCAN relaxation and search for lower states of the perfect supercell, in the DFT code (144 atoms): 49 s on one H200.", "DD-r²SCAN relaxation and search for lower states, in the DFT code (145 atoms): 46 s on one H100.", "r²SCAN relaxation and search for lower states of the perfect supercell, in the DFT code (144 atoms): 147 s on 8 vCPUs (AMD EPYC).", "r²SCAN relaxation and search for lower states, in the DFT code (145 atoms): 350 s on 8 vCPUs (AMD EPYC 9755)."]}